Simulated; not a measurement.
{"title": "Diffusion of H through Ru, as an interstitial", "series": ["H in elemental metals, between the sites", "Light impurities in Ru, between the sites"], "method": "Plane-wave PAW DFT in VASP 6.6.1, in a neutral periodic cell of the ideal crystal, of fixed size, with no spin–orbit coupling. The supercells have no spin, though PBEsol tested the guest's main structures for a moment. The learned potentials PET-OMat-S 1.0 and PET-MAD-S 1.6 proposed structures and shaped the optimiser's steps, and give none of the values. r²SCAN relaxed them with quicker settings: a coarse 3×3×2 k-mesh, a smearing of 0.2 eV, a cutoff of 400 eV, and softer PAW datasets, some with fewer semicore shells. Those also gave the guest's force constants, by central differences with the host held still. Its final energies are single points at 500 eV, with the recommended or harder datasets, on a 6×6×5 mesh in the coarse mesh's density (Harris's energy), extrapolated from a smearing of 0.1 eV to none. For those each structure was given any symmetry that it had within 0.1 Å, and stretched to those datasets' lattice, which was relaxed at 800 eV. r²SCAN+rVV10, PBEsol and RPBE gave single points at those structures on the coarse mesh, stretched to each one's own lattice (for r²SCAN+rVV10 only to first order, by the pressure), and take r²SCAN's correction for the mesh and its force constants. Each relaxed its own gases and elements.", "search": "Between them the potentials found 5 forms and tried 62 paths. r²SCAN's runs on those that could matter numbered 8 for single points, 1 for relaxations and 2 for searches for saddles. Each new saddle that converged was followed down to its ends. Twenty random cases were searched again, harder and from another seed but with the same potentials. They gave no path that was over 0.02 eV (1%) lower. The guest may push out a host atom that stays near, but the crystal has no other defect. In a real film, grain boundaries are often much faster than the lattice.", "definitions": "A migration barrier is the highest saddle of the lowest path found on which the guest can travel without end in those directions, over its lowest form. Directions are on the conventional cell's three axes. The diffusivity is a lone interstitial's, from harmonic transition-state theory for each hop found, summed over the crystal's network of them. It counts only the guest's own vibrations, and leaves out the host's, tunnelling, recrossing, expansion, melting and changes of phase. The theory fails where a barrier is under a few kT, and an error of 0.1 eV is 0.75 decades at 400 °C. The activation energy and D₀ are those of the tangent to ln D against 1/kT. The permeability is the interstitials' steady flux times a film's thickness, with 1 bar of each named gas on one side and no guest on the other. It assumes a dilute solution, surfaces in equilibrium with the gases, and that no compound of the guest forms, so under a reactive gas it's only a coefficient, to be scaled down to the guest's real activity. A relaxation volume is the defect's swelling of the crystal at a fixed shape: the rise in the cell's pressure times its volume, over the bulk modulus for an even scaling of the perfect crystal. A free crystal's can differ much where the crystal is anisotropic or its atoms shift under pressure, and a small one even in sign. The strain energy is roughly what the even swelling would release, and hasn't been taken off.", "known_errors": "The main method was set against measurements of hydrogen in metals: 7 activation energies were off by 22% on average (0.05 eV, at worst 0.19, and 5 too high), and their changes between hosts by 44%, with the right sign in 11 of the 12 large ones; 6 diffusivities were off by 0.3 decades on average (at worst 0.6, and 4 too high). That missed our marks for the activation energies. Any other quantity here is unchecked. In tests, a still finer mesh moved barriers by up to 0.04 eV (3%) in eight cases, harder datasets at 600 eV by up to 0.01 eV (1%) in six, and a self-consistent density by as much in five. The fine mesh's own correction can be 0.2 eV (about 10%), so the path that the coarse one chose may not be quite the lowest. The cell's size wasn't tested. Relaxation volumes come from the coarse mesh, and were up to 12% off for five interstitials, and probably about 20% for copper's vacancy, though one doubtful test gave 50%. A hop that seemed to lie well under the highest had only one single point, which can miss its top.", "host": {"name": "Ru", "structure": "hexagonal close-packed", "space_group": "P6_3/mmc (194)", "r²SCAN lattice constants, Å": [2.708, 2.708, 4.268], "r²SCAN bulk modulus, under a uniform stretch with no relaxation, GPa": 339, "supercell": "96 sites, about 11 Å or more from their images"}, "traps": "In r²SCAN, a vacancy binds this guest by 0.50 eV. Such traps lower the effective diffusivity, but not the steady permeation by interstitials.", "values": {"migration barrier along [0 0 1], eV": {"static": {"r²SCAN": 0.5, "r²SCAN+rVV10": 0.52, "PBEsol": 0.57, "RPBE": 0.49}, "with zero-point energies": {"r²SCAN": 0.55, "r²SCAN+rVV10": 0.57, "PBEsol": 0.62, "RPBE": 0.53}}, "migration barrier in all three dimensions, eV": {"static": {"r²SCAN": 0.67, "r²SCAN+rVV10": 0.7, "PBEsol": 0.74, "RPBE": 0.63}, "with zero-point energies": {"r²SCAN": 0.72, "r²SCAN+rVV10": 0.74, "PBEsol": 0.79, "RPBE": 0.68}}, "agreement": "r²SCAN, r²SCAN+rVV10, PBEsol and RPBE put the lowest static barrier from 0.49 to 0.57 eV, a spread of 16% of r²SCAN's value.", "diffusivity in the fastest direction": {"direction, in r²SCAN at 400 °C": "along [0 0 1]", "log₁₀ D, with D in m²/s": {"100 °C": {"r²SCAN": -13.9, "r²SCAN+rVV10": -14.2, "PBEsol": -14.9, "RPBE": -13.7}, "400 °C": {"r²SCAN": -10.5, "r²SCAN+rVV10": -10.6, "PBEsol": -11.0, "RPBE": -10.4}, "800 °C": {"r²SCAN": -8.9, "r²SCAN+rVV10": -9.0, "PBEsol": -9.2, "RPBE": -8.8}}, "activation energy at 400 °C, eV": {"r²SCAN": 0.57, "r²SCAN+rVV10": 0.58, "PBEsol": 0.63, "RPBE": 0.55}, "log₁₀ D₀ at 400 °C, with D₀ in m²/s": {"r²SCAN": -6.2, "r²SCAN+rVV10": -6.2, "PBEsol": -6.2, "RPBE": -6.2}}, "diffusivity in the slowest direction": {"direction, in r²SCAN at 400 °C": "within the (0 0 1) plane", "log₁₀ D, with D in m²/s": {"100 °C": {"r²SCAN": -16.0, "r²SCAN+rVV10": -16.3, "PBEsol": -16.9, "RPBE": -15.5}, "400 °C": {"r²SCAN": -11.5, "r²SCAN+rVV10": -11.7, "PBEsol": -12.1, "RPBE": -11.3}, "800 °C": {"r²SCAN": -9.5, "r²SCAN+rVV10": -9.6, "PBEsol": -9.8, "RPBE": -9.3}}, "activation energy at 400 °C, eV": {"r²SCAN": 0.74, "r²SCAN+rVV10": 0.76, "PBEsol": 0.8, "RPBE": 0.7}, "log₁₀ D₀ at 400 °C, with D₀ in m²/s": {"r²SCAN": -6.0, "r²SCAN+rVV10": -6.0, "PBEsol": -6.0, "RPBE": -6.0}}, "r²SCAN's diffusivity of deuterium over that of H": {"100 °C": 1.32, "400 °C": 0.94, "800 °C": 0.8}, "log₁₀ of the permeability in the fastest direction, in atoms m⁻¹ s⁻¹": {"under H₂": {"100 °C": {"r²SCAN": 7.5, "r²SCAN+rVV10": 7.7, "PBEsol": 9.2, "RPBE": 6.3}, "400 °C": {"r²SCAN": 12.7, "r²SCAN+rVV10": 12.8, "PBEsol": 13.6, "RPBE": 12.1}, "800 °C": {"r²SCAN": 15.1, "r²SCAN+rVV10": 15.2, "PBEsol": 15.7, "RPBE": 14.7}}}}, "the lowest form, in r²SCAN": {"form": "The guest lies 1.89 Å from the nearest site, which is one of Ru.", "guest's nearest atoms' distances, Å": {"Ru": [1.93, 1.93, 1.93, 1.93, 1.93, 1.93]}, "guest's Bader charge, e": -0.2, "guest's Bader volume, Å³": 2.4, "quanta of the guest's vibrations, meV": [111, 124, 124], "relaxation volume, Å³": 2.2, "strain energy of the fixed cell, eV": 0.0, "atoms around the guest (x y z from it, Å)": "Ru 0.00 1.60 -1.09; Ru -1.38 -0.80 -1.09; Ru 1.38 -0.80 -1.09; Ru -1.38 0.80 1.09; Ru 1.38 0.80 1.09; Ru 0.00 -1.60 1.09; Ru -2.71 1.57 -1.07; Ru 2.71 1.57 -1.07; Ru 0.00 -3.13 -1.07; Ru 0.00 3.13 1.07; Ru 2.71 -1.57 1.07; Ru -2.71 -1.57 1.07"}, "the highest saddle for travel along [0 0 1], in r²SCAN": {"on a hop in which": "the guest moves 2.13 Å", "form": "The guest lies 1.56 Å from the nearest site, which is one of Ru.", "guest's nearest atoms' distances, Å": {"Ru": [1.67, 1.67, 1.67]}, "guest's Bader charge, e": -0.2, "guest's Bader volume, Å³": 2.5, "quanta of the guest's vibrations across the path, meV": [226, 226], "relaxation volume, Å³": 3.2, "strain energy of the fixed cell, eV": 0.01, "atoms around the guest (x y z from it, Å)": "Ru 0.00 1.67 0.00; Ru -1.45 -0.84 0.00; Ru 1.45 -0.84 0.00; Ru -1.36 0.79 2.13; Ru 1.36 0.79 2.13; Ru 0.00 -1.57 2.13; Ru -1.36 0.79 -2.13; Ru 1.36 0.79 -2.13; Ru 0.00 -1.57 -2.13; Ru -2.72 1.57 0.00; Ru 2.72 1.57 0.00; Ru 0.00 -3.14 0.00"}, "the highest saddle for travel in all three dimensions, in r²SCAN": {"on a hop in which": "the guest moves 1.68 Å", "form": "The guest lies 1.53 Å from the nearest site, which is one of Ru.", "guest's nearest atoms' distances, Å": {"Ru": [1.66, 1.66, 1.68]}, "guest's Bader charge, e": -0.22, "guest's Bader volume, Å³": 2.4, "quanta of the guest's vibrations across the path, meV": [225, 232], "relaxation volume, Å³": 3.5, "strain energy of the fixed cell, eV": 0.01, "atoms around the guest (x y z from it, Å)": "Ru -0.95 1.14 -0.74; Ru 0.51 -1.39 -0.74; Ru 0.51 0.30 1.57; Ru 1.85 1.07 -0.68; Ru -2.22 -1.28 -0.68; Ru -2.23 0.28 1.46; Ru -0.87 -2.07 1.46; Ru 0.48 0.28 -2.81; Ru -0.88 2.63 1.46; Ru 1.84 -2.07 1.46"}, "path": {"about": "These hops can be repeated without end, with any steps between forms that differ by under 0.35 Å, which are taken to have no barrier and aren't listed. Energies here are r²SCAN's with the quicker settings, which can be 0.1 eV or more off, over form A, which is the lowest. A form with no energy wasn't fully relaxed in DFT, and its shape may be a learned potential's.", "forms": {"A": {"energy, eV": 0.0, "form": "The guest lies 1.89 Å from the nearest site, which is one of Ru.", "guest's nearest atoms' distances, Å": {"Ru": [1.93, 1.93, 1.93, 1.93, 1.93, 1.93]}}}, "hops": [{"from": "A", "to": "A", "in which": "the guest moves 2.13 Å", "top, eV": 0.54}]}, "run_times": ["a perfect crystal, relaxed in r²SCAN in VASP, 3 runs (2 atoms): 57 to 216 s each on 32 vCPUs (AMD EPYC, Intel Xeon).", "a perfect crystal, relaxed in PBEsol in VASP, 2 runs (2 atoms): 61 to 92 s each on 32 vCPUs (AMD EPYC).", "a perfect crystal, relaxed in RPBE in VASP, 2 runs (2 atoms): 104 to 131 s each on 32 vCPUs (AMD EPYC).", "a perfect crystal, relaxed in r²SCAN+rVV10 in VASP, 2 runs (2 atoms): 146 to 169 s each on 32 vCPUs (AMD EPYC, Intel Xeon).", "a reference gas, relaxed in r²SCAN in VASP, with its vibrations (2 atoms): 197 s on 16 vCPUs (AMD EPYC).", "a reference gas, relaxed in PBEsol in VASP, with its vibrations (2 atoms): 195 s on 16 vCPUs (AMD EPYC).", "a reference gas, relaxed in RPBE in VASP, with its vibrations (2 atoms): 90 s on 16 vCPUs (AMD EPYC).", "a reference gas, relaxed in r²SCAN+rVV10 in VASP, with its vibrations (2 atoms): 550 s on 16 vCPUs (AMD EPYC).", "single points in r²SCAN and r²SCAN+rVV10 in VASP, with Bader charges by critic2, and r²SCAN's levels on the fine mesh, 4 runs (96 to 97 atoms): 4,371 to 14,961 s each on 32 vCPUs (AMD EPYC, Intel Xeon).", "a PBEsol single point in VASP, on the coarse mesh, 4 runs (96 to 97 atoms): 1,315 to 1,881 s each on 16 vCPUs (AMD EPYC, Intel Xeon).", "a RPBE single point in VASP, on the coarse mesh, 4 runs (96 to 97 atoms): 1,779 to 2,521 s each on 16 vCPUs (AMD EPYC).", "a search for forms and paths with the learned potential PET-OMat-S 1.0, which only proposes structures (97 atoms): 467 s on 8 vCPUs (AMD EPYC).", "a search for forms and paths with the learned potential PET-MAD-S 1.6, which only proposes structures (97 atoms): 724 s on 8 vCPUs (AMD EPYC).", "the choice of the next runs, with any further paths from the learned potential PET-OMat-S 1.0, 3 runs: 2 s each on 4 vCPUs (AMD EPYC, Intel Xeon).", "a r²SCAN single point in VASP, to screen a proposed structure, 8 runs (97 atoms): 921 to 1,432 s each on 16 vCPUs (AMD EPYC, Intel Xeon).", "a r²SCAN relaxation in VASP, with the guest's force constants (97 atoms): 2,541 s on 32 vCPUs (AMD EPYC).", "a r²SCAN search for a saddle in VASP, with the guest's force constants and a descent to its ends, 2 runs (97 atoms): 4,077 to 7,461 s each on 32 vCPUs (AMD EPYC, Intel Xeon).", "PBEsol single points in VASP, with and without spin, 2 runs (97 atoms): 2,959 to 3,311 s each on 16 vCPUs (AMD EPYC)."]}